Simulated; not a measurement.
{"subject": "Segregation of O to the Σ9 (221)[1-10] symmetric tilt boundary of Cu (fcc)", "series": ["Guests at the Σ9 (221)[1-10] symmetric tilt boundary of Cu (fcc), in which the guest changes", "O at the grain boundaries of Cu (fcc), in which the boundary changes", "O at the Σ9 (221)[1-10] symmetric tilt boundary of fcc metals, in which the host changes"], "method": "Plane-wave PAW r²SCAN, at a cutoff of 540 eV, with no spin–orbit coupling, zero-point energy or entropy. The periodic cell has 160 sites and one guest for every 0.77 nm² of the boundary, 9.1 Å from its images. Its size is fixed, and its second boundary, whose atoms are held, is 12.2 Å away. The learned potential PET-MAD proposed forms at the boundary from 56 starts. r²SCAN relaxed 8 of those forms, mostly the likeliest to be lowest. The perfect crystal, in a cell of 108 sites, was searched likewise. The starts had the guest both on sites and in holes, and an atom that it replaces goes to the perfect crystal. A guest beside a vacancy wasn't tried, and a large one may lie lower there. Relaxations ran to 0.015 eV/Å, looser than the program's default, on 5 k-points with a Gaussian smearing of 0.25 eV. Each energy is a single point on 31 k-points, at a smearing of 0.15 eV, with a search for lower electronic states, extrapolated to no smearing. In those the program solves a few k-points and interpolates to the rest, which isn't its default, and the search's trials take a coarser mesh. The other cells' meshes are about as dense. The other methods are such single points on r²SCAN's lowest structures, scaled to their own volume of Cu: PBEsol (510 eV, lengths × 0.9964) and RPBE (510 eV, lengths × 1.0269). Neighbours are an element's atoms up to 1.25 times as far as its nearest. A segregation energy is a form's energy less that of the guest's lowest form in the perfect crystal, so a negative one means that the boundary binds it. Whether the guest would dissolve or precipitate isn't tested.", "known_errors": "In our tests on 14 cases in metals, twice the area moved the lowest segregation energy by 0.04 eV on average (6% of the mean size, and at most 0.20 eV), and the change in the work of separation by 0.05 eV on average (5% of the mean size, and at most 0.39 eV). Harder searches on other potentials found a form over 0.05 eV lower, in the bulk or at the boundary, in none of 40 random cases, and on the faces in 1 of 40.", "lab_check": "This sort missed its lab check, of segregation energies in metals. Differences between guests' enthalpies in one metal were off by 0.43 eV, or 139% of their measured size. The median of three of our higher-energy boundaries stood for a polycrystal. Ours is the lowest site's energy at 0 K, while a measurement is made hot, and averages over many sites.", "clean_boundary": {"method": "r²SCAN", "crystal": "fcc", "sigma": 9, "disorientation_deg": 38.94, "energy_J_m2": 0.876, "excess_volume_A": 0.25, "work_of_separation_J_m2": 2.66, "roomiest_hole_radius_A": 1.96, "roomiest_hole_radius_in_the_bulk_A": 1.79, "repeat_in_coincidence_cells": 1, "found_by": "A search of 1,177 trials on interatomic potentials, ranked by the learned PET-MAD, varied the grains' slide, the boundary's number of atoms and its repeat, at the crystal's composition. r²SCAN relaxed the lowest candidates, and this is the lowest of those that ended soundly, or the simplest that ties with it."}, "in_the_perfect_crystal": [{"form": "interstitial", "r²SCAN": {"nearest_site_of_the_clean_cell_A": 1.79, "guest_to_neighbours_A": {"Cu": [1.96, 1.96, 1.96, 1.96, 1.97, 1.97]}, "guest_Voronoi_volume_A3": 7.6, "largest_move_of_the_host_A": 0.18, "guest_Bader_charge_e": -1.17}}, {"form": "in place of Cu", "r²SCAN": {"site_without_the_guest": {"neighbours": "12 Cu at a mean 2.53 Å", "Voronoi_volume_A3": 11.4}, "guest_off_that_site_A": 0.98, "guest_to_neighbours_A": {"Cu": [2.0, 2.0, 2.0, 2.01]}, "guest_Voronoi_volume_A3": 10.8, "largest_move_of_the_host_A": 0.07, "guest_Bader_charge_e": -1.06, "above_the_lowest_eV": 0.28}}], "at_the_boundary": [{"form": "interstitial, 0.5 Å from the plane", "such_places_per_nm2": 10.43, "r²SCAN": {"nearest_site_of_the_clean_cell_A": 1.89, "guest_to_neighbours_A": {"Cu": [2.01, 2.06, 2.1, 2.12, 2.12, 2.13]}, "guest_Voronoi_volume_A3": 9.0, "largest_move_of_the_host_A": 0.13, "guest_Bader_charge_e": -1.11, "segregation_energy_eV": -0.91}}, {"form": "interstitial, 0.4 Å from the plane", "such_places_per_nm2": 10.43, "r²SCAN": {"nearest_site_of_the_clean_cell_A": 1.86, "guest_to_neighbours_A": {"Cu": [1.99, 2.04, 2.04, 2.08, 2.08, 2.4]}, "guest_Voronoi_volume_A3": 9.1, "largest_move_of_the_host_A": 0.15, "guest_Bader_charge_e": -1.1, "segregation_energy_eV": -0.89}}, {"form": "interstitial, 0.8 Å from the plane", "such_places_per_nm2": 10.43, "r²SCAN": {"nearest_site_of_the_clean_cell_A": 1.77, "guest_to_neighbours_A": {"Cu": [1.94, 1.96, 1.97, 2.02, 2.02]}, "guest_Voronoi_volume_A3": 9.5, "largest_move_of_the_host_A": 0.18, "guest_Bader_charge_e": -1.1, "segregation_energy_eV": -0.83}}, {"form": "in place of Cu, on the plane", "such_places_per_nm2": 10.43, "r²SCAN": {"site_without_the_guest": {"neighbours": "10 Cu at a mean 2.47 Å", "Voronoi_volume_A3": 11.7}, "guest_off_that_site_A": 0.87, "guest_to_neighbours_A": {"Cu": [1.99, 2.0, 2.05, 2.1, 2.11]}, "guest_Voronoi_volume_A3": 9.9, "largest_move_of_the_host_A": 1.03, "guest_Bader_charge_e": -1.1, "segregation_energy_eV": -0.64}}, {"form": "interstitial, 1.6 Å from the plane", "such_places_per_nm2": 20.86, "r²SCAN": {"nearest_site_of_the_clean_cell_A": 0.93, "guest_to_neighbours_A": {"Cu": [1.98, 2.01, 2.03, 2.05, 2.06]}, "guest_Voronoi_volume_A3": 9.2, "largest_move_of_the_host_A": 1.09, "guest_Bader_charge_e": -1.1, "segregation_energy_eV": -0.4}}, {"form": "interstitial, 1.4 Å from the plane", "such_places_per_nm2": 10.43, "r²SCAN": {"nearest_site_of_the_clean_cell_A": 0.96, "guest_to_neighbours_A": {"Cu": [1.96, 1.97, 2.08, 2.12, 2.13, 2.17]}, "guest_Voronoi_volume_A3": 9.1, "largest_move_of_the_host_A": 1.23, "guest_Bader_charge_e": -1.11, "segregation_energy_eV": -0.34}}], "lowest_form": {"segregation_energy_eV": {"r²SCAN": -0.91, "PBEsol": -0.98, "RPBE": -0.76}, "agreement": "The methods agree on the sign. In r²SCAN, PBEsol and RPBE the boundary binds the guest. They span 0.22 eV, or 22% of the largest."}, "cohesion": {"method": "The cell is parted at the weakest cut that was found for the clean boundary (others may be as weak) by 13 Å of vacuum, with a dipole correction, and relaxed. The change in the work of separation is the guest's energy on the faces less that in its lowest form at the boundary (Rice and Wang's measure), so a positive one strengthens it and a negative one embrittles it. This is ideal brittle parting, with no plasticity, and it matters only as far as the guest gathers there. r²SCAN relaxed 4 of the potential's forms on the faces.", "lab_check": "This sort passed its lab check, of the sign of a guest's effect on cohesion in metals. Most of those measurements are loose, and the size of the change is unchecked.", "with_the_guest_in_its_lowest_form_on_or_just_under_either_face": {"form": "added, 1.0 Å beyond the outermost plane of a face", "r²SCAN": {"guest_to_neighbours_A": {"Cu": [1.85, 1.85, 1.9]}, "largest_move_of_the_host_A": 0.15, "guest_Bader_charge_e": -1.03, "change_in_work_function_eV": 0.39, "segregation_energy_eV": -2.15}, "change_in_work_of_separation_eV_per_guest": {"r²SCAN": -1.23, "PBEsol": -1.3, "RPBE": -1.31}, "at_this_coverage": {"r²SCAN": {"J_m2": -0.26, "percent_of_the_clean_work": -9.7}}, "agreement": "The methods agree on the sign. In r²SCAN, PBEsol and RPBE it lowers the work of separation of the boundary. They span 0.08 eV, or 6% of the largest."}, "with_the_guest_left_where_that_cut_finds_it": {"form": "added, 0.4 Å beyond the outermost plane of a face", "r²SCAN": {"guest_to_neighbours_A": {"Cu": [1.85, 1.85, 1.97]}, "largest_move_of_the_host_A": 0.16, "guest_Bader_charge_e": -1.03, "change_in_work_function_eV": 0.22, "segregation_energy_eV": -1.83}, "change_in_work_of_separation_eV_per_guest": {"r²SCAN": -0.92, "PBEsol": -0.98, "RPBE": -1.01}, "at_this_coverage": {"r²SCAN": {"J_m2": -0.19, "percent_of_the_clean_work": -7.2}}, "agreement": "The methods agree on the sign. In r²SCAN, PBEsol and RPBE it lowers the work of this parting, which isn't the easiest. They span 0.09 eV, or 9% of the largest."}}, "structure": {"about": "The lowest form at the boundary, relaxed in r²SCAN, in Å, from the guest outwards. The boundary is normal to z.", "cell": [[5.057, 7.585, 0.0], [-5.057, 7.585, 0.0], [0.0, 0.0, 24.346]], "atoms": "O 0.00 0.00 0.00; Cu 0.01 -0.92 -1.79; Cu 0.01 1.73 1.13; Cu -1.30 1.25 -1.08; Cu 1.33 1.25 -1.08; Cu -1.29 -0.42 1.63; Cu 1.30 -0.42 1.63; Cu -1.28 -2.21 -0.01; Cu 1.31 -2.21 -0.01; Cu -2.53 -0.87 -1.73; Cu 2.56 -0.87 -1.73; Cu -2.54 1.66 1.09; Cu 2.56 1.66 1.09; Cu 0.01 -2.60 2.11; Cu 0.02 3.40 -0.55; Cu 0.00 0.84 3.41; Cu -1.26 0.39 -3.50; Cu 1.28 0.39 -3.50; Cu 0.01 2.48 -2.89; Cu -1.26 -2.99 -2.35; Cu 1.28 -2.99 -2.35; Cu -3.79 1.19 -1.03; Cu 3.81 1.19 -1.03; Cu -3.79 -0.41 1.58; Cu 3.81 -0.41 1.58; Cu -2.52 -2.58 2.10; Cu 2.54 -2.58 2.10; Cu -2.50 3.37 -0.54; Cu -1.26 2.96 2.77; Cu 1.28 2.96 2.77; Cu 2.54 3.37 -0.54; Cu 0.02 -4.22 -0.54; Cu -2.52 0.83 3.40; Cu 2.53 0.83 3.40; Cu -1.26 -1.30 3.93; Cu 1.27 -1.30 3.93; Cu 0.01 -1.71 -4.12; Cu -2.52 2.47 -2.88; Cu 2.54 2.47 -2.88; Cu -2.52 -1.71 -4.12; Cu 2.53 -1.71 -4.12; Cu -3.79 0.38 -3.48; Cu 3.80 0.38 -3.48; Cu -1.25 4.61 -2.35; Cu 1.27 4.61 -2.35; Cu 0.01 5.00 2.08; Cu 0.00 1.65 -5.27; Cu -1.26 -4.64 2.77; Cu 1.27 -4.64 2.77; Cu -1.25 5.43 -0.02; Cu 1.28 5.43 -0.02; Cu -3.79 -1.31 3.92; Cu 3.80 -1.31 3.92; Cu 0.00 -3.39 4.54; Cu -1.26 2.10 5.17; Cu 1.27 2.10 5.17; Cu 0.00 -0.03 5.73; Cu 0.01 -5.12 -2.88; Cu 0.01 -5.94 1.08; Cu 1.26 -0.44 -5.89; Cu -1.26 -0.44 -5.90; Cu -2.53 1.64 -5.27; Cu 2.53 1.64 -5.27; Cu -1.26 3.76 -4.69; Cu 1.27 3.75 -4.69; Cu 0.00 4.20 4.54; Cu 1.27 -3.84 -4.68; Cu -1.26 -3.84 -4.68; Cu -2.52 -3.39 4.54; Cu 2.53 -3.39 4.53; Cu -2.53 -0.03 5.73; Cu 2.53 -0.03 5.73; Cu 1.26 -2.14 6.31; Cu -1.27 -2.14 6.31; Cu 0.01 6.73 -1.71; Cu 0.00 -2.55 -6.46; Cu -3.79 -0.44 -5.89; Cu 3.79 -0.44 -5.89; Cu 0.01 5.88 -4.11; Cu 2.52 -2.55 -6.47; Cu -2.53 -2.55 -6.47; Cu 0.00 -6.75 3.40; Cu -1.26 -5.49 5.16; Cu 1.27 -5.49 5.16; Cu 0.00 3.36 6.94; Cu 0.00 0.82 -7.67; Cu -1.27 2.91 -7.04; Cu 1.26 1.25 7.52; Cu 1.27 2.91 -7.04; Cu -1.27 1.25 7.52; Cu 0.00 -5.94 -5.26; Cu 2.53 3.36 6.94; Cu -2.53 3.36 6.94; Cu 2.53 0.82 -7.67; Cu 0.00 -4.23 6.93; Cu -2.53 0.82 -7.67; Cu 0.00 -0.88 8.09; Cu 0.00 5.04 -6.47; Cu 1.27 5.45 6.31; Cu -1.27 5.45 6.31; Cu 1.26 -1.27 -8.27; Cu -1.27 -1.27 -8.27; Cu 3.79 1.25 7.52; Cu -3.80 1.25 7.52; Cu 2.52 -0.87 8.09; Cu -2.53 -0.87 8.09; Cu 1.26 -4.68 -7.04; Cu -1.26 -4.68 -7.04; Cu 3.79 -1.27 -8.27; Cu -3.80 -1.27 -8.27; Cu 1.26 -2.97 8.72; Cu -1.27 -2.97 8.72; Cu -0.01 -3.40 -8.80; Cu 0.00 7.55 5.72; Cu -0.01 2.53 9.32; Cu -0.01 4.18 -8.80; Cu 1.26 2.06 -9.44; Cu -1.27 2.07 -9.44; Cu 2.52 -3.40 -8.79; Cu -2.53 -3.40 -8.80; Cu 1.26 0.39 9.84; Cu -1.27 0.39 9.84; Cu 1.26 4.62 8.72; Cu -1.27 4.62 8.72; Cu 2.52 2.53 9.32; Cu -2.53 2.53 9.32; Cu -0.01 0.01 -10.09; Cu 0.00 -6.77 -7.67; Cu 2.52 0.01 -10.09; Cu -2.54 0.01 -10.09; Cu 0.00 6.71 8.08; Cu 3.79 0.39 9.84; Cu -3.80 0.39 9.84; Cu -0.01 -5.06 9.32; Cu -0.01 -1.73 10.49; Cu 1.25 -2.16 -10.60; Cu -1.28 -2.16 -10.60; Cu 2.52 -1.73 10.49; Cu -2.54 -1.73 10.49; Cu 1.26 -5.52 -9.44; Cu -1.27 -5.52 -9.44; Cu 5.05 0.01 -10.09; Cu -0.01 3.38 -11.10; Cu -0.01 1.63 11.65; Cu 1.25 -3.78 11.14; Cu -1.28 -3.78 11.14; Cu 1.25 3.81 11.14; Cu -1.28 3.81 11.14; Cu -0.01 -4.21 -11.10; Cu 2.52 3.38 -11.10; Cu -2.54 3.38 -11.10; Cu 1.25 5.43 -10.60; Cu -1.28 5.43 -10.60; Cu -0.01 5.86 10.49; Cu 2.52 1.63 11.65; Cu -2.54 1.63 11.65; Cu 1.25 -0.41 12.15; Cu -1.28 -0.41 12.15; Cu 3.78 -0.41 12.15; Cu -3.80 -0.41 12.15; Cu -0.01 -5.95 11.65"}, "run_times": ["relaxations with the learned potential PET-MAD, which propose the guest's sites, 3 runs (108 to 160 atoms): 90 to 272 s each on 16 vCPUs (AMD EPYC).", "r²SCAN relaxation, 4 runs (108 to 109 atoms): 102 to 119 s each on 8 vCPUs (AMD EPYC).", "r²SCAN single point, with a search for lower electronic states, in the DFT code, 10 runs (108 to 161 atoms): 39 to 107 s each on one H200.", "PBEsol stresses of the perfect crystal, for its lattice, in the DFT code (1 atoms): 4 s on 16 vCPUs (AMD EPYC).", "PBEsol single point, with a search for lower electronic states, in the DFT code, 6 runs (108 to 161 atoms): 24 to 46 s each on one H200.", "RPBE stresses of the perfect crystal, for its lattice, in the DFT code (1 atoms): 5 s on 16 vCPUs (AMD EPYC).", "RPBE single point, with a search for lower electronic states, in the DFT code, 7 runs (108 to 161 atoms): 30 to 50 s each on one H200.", "r²SCAN relaxation, 15 runs (160 to 161 atoms): 142 to 490 s each on 16 vCPUs (AMD EPYC).", "r²SCAN relaxation, 3 runs (160 atoms): 18 to 26 s each on one H100.", "r²SCAN single point, with a search for lower electronic states, in the DFT code (160 atoms): 955 s on 16 vCPUs (AMD EPYC).", "r²SCAN single point, with a search for lower electronic states, in the DFT code, 2 runs (161 atoms): 65 to 71 s each on one H100.", "PBEsol single point, with a search for lower electronic states, in the DFT code (161 atoms): 33 s on one H100.", "r²SCAN relaxation (160 atoms): 17 s on one H200."]}